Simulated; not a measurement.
{"formula": "LiSr2Co2N3", "space_group": "C2/c", "property": "Bader charges", "method": {"name": "r²SCAN, with Bader's analysis of the density", "program": "our DFT code", "known_error": "In our tests on over 100 crystals, our DFT code's and VASP's mean charges of an element differed by 0.01 e in the median, and by about 0.3 e at most, in perchlorates, where our DFT code's match a calculation with all the electrons."}, "notes": ["Sites are numbered by element in the order of the structure's list, and are given only where an element's atoms differ by 0.05 e or more.", "A Bader charge is not an oxidation state: in a salt it's usually smaller, and in an alloy it also counts how the atoms share the space.", "Our own script averages the atoms' charges, and gives any maximum of the density on a bond between two like atoms of a non-metal or metalloid to those atoms.", "The remaining notes are on the crystal's structure and ground state.", "r²SCAN can choose the wrong magnetic order, or give one to a crystal that really has none."], "caution": "The crystal's structure or ground state is in some doubt; see the notes after the results.", "structure": {"cell": {"a": 6.429, "b": 11.218, "c": 6.564, "beta": 93.79}, "sites": [["Li", "4e", 0, 0.1841, 0.25], ["Sr", "8f", 0.2471, 0.0673, 0.9025], ["Co", "8f", 0.1288, 0.2895, 0.6106], ["N", "4e", 0, 0.5931, 0.25], ["N", "8f", 0.1336, 0.1368, 0.5183]], "relaxed_in": "r²SCAN", "starting_structure": "a guess, made by putting other elements into another crystal's structure, and relaxing or resizing it with learned potentials"}, "values": {"mean_charges_e": {"Li": 0.85, "Sr": 1.45, "Co": 0.5, "N": -1.58}, "charges_of_unlike_sites_e": {"N1": -1.54, "N2": -1.6}, "mean_basin_volumes_Å3": {"Li": 3.4, "Sr": 18.1, "Co": 15.3, "N": 16.0}}, "ground_state": {"method": "r²SCAN", "program": "our DFT code", "energy_above_hull_meV_per_atom": 0, "magnetic_order": "antiferromagnetic"}, "notes_on_the_results": {"notes": ["The remaining notes are on the crystal's structure and ground state.", "Without a U, the gap in r²SCAN of a compound with moments on an open d shell can be several times too narrow."]}, "run_times": {"this_property": ["Our DFT code, r²SCAN single point with Bader charges (16 atoms, 180 k-points, spin-polarised): 60 s on 16 vCPUs (AMD EPYC)."]}}